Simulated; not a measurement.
{"material": "F-43m SiC(110) on Ima2 Ca₂Ga₂O₅(010)", "family": "junctions of semiconductors and insulators", "design": {"substrate": "Ca2Ga2O5", "film": "SiC", "fit": 1}, "method": "One abrupt interface between two stoichiometric slabs in vacuum, at 0 K, with the film strained to the substrate. Indices are on the axes of each space group's standard setting. Each crystal was relaxed beforehand in r²SCAN+rVV10 in VASP. The learned potential PET-MAD ranked its faces and endings, and with D3 chose the arrangement, and but for magnetic metals and some other magnets set the film's thinning and inner displacements and each slab's far face, which DFT holds as they are. r²SCAN+rVV10 in our DFT code (PAW, 480 eV, dipole correction) relaxed up to 6 Å on each side of the interface, and the same atoms of each slab alone, for up to three pairs of endings. The values are those of the pair with the highest work of separation less the cost of its two cuts, which is the potential's less what the bare slabs gain in DFT. Band edges are those of the unstrained bulk crystals in HSE06, plus any spin–orbit shift from r²SCAN in VASP, lined up by the atoms' potentials in each slab's middle, and followed to the interface along any field there.", "check_against_measurements": {"summary": "The valence offsets were compared with published measurements on 103 pairs, whatever face was measured, and the conduction offsets on 40, many of them derived from measured gaps. They were 0.91 and 0.93 eV off (root mean square). Half of the valence offsets were within 0.38 eV, but 19 missed by over 1 eV, and the worst by 3.9 eV. Sorted afterwards, those with a face that is said to be made neutral by a partly filled plane, or with a warning of a field, did no better than predicting no change, and those with a gap of over 6 eV were about 1.2 eV off. The work and the dipole are unchecked. About a fifth of the library was added after this comparison: most of its magnets, ordered alloys and semimetals, every crystal of over 24 atoms, and those with Pr, Nd or a noble gas.", "properties": {"valence offset": {"bar": "missed, with a mean error in a change of 0.92 eV, against a bar of 0.35 and 1.76 for predicting no change", "least_change_taken_as_resolved": "0.95 eV"}, "conduction offset": {"bar": "missed, with a mean error in a change of 0.70 eV, against a bar of 0.35 and 1.42 for predicting no change", "least_change_taken_as_resolved": "0.95 eV"}}}, "known_limit": "Our DFT code often warns that a k-mesh, which is shifted off Γ, lacks the crystal's symmetry. For 107 bulk crystals with that warning, the HSE06 gaps were within 0.1 eV of VASP's. Its effect on the slabs is untested.", "warnings": ["Nothing tests how far the two crystals would react in time, or whether this interface could be grown. Other faces, endings or oxygen contents can give very different values."], "caution": "Some of these results are doubtful; see the notes after them.", "substrate": {"formula": "Ca2Ga2O5", "space_group": "Ima2", "lattice_lengths_A": [14.574, 5.57, 5.346], "face": "(010)", "cells_in_the_ending": 1, "outer_planes_before_relaxing": "O₂, GaO₃ at 0.9 Å, Ca₄Ga₂ at 1.4 Å, GaO₃ at 1.8 Å (the cut goes through a plane of O₄, and leaves it partly filled, with O₂)", "on_the_relaxed_bare_face": "each element's outermost atom lies at a depth of 0.0 Å for O, 0.9 Å for Ca and 0.9 Å for Ga", "hse06_gap_eV": 4.0, "r2scan_rvv10_gap_without_spin_orbit_coupling_eV": 2.94, "spin_orbit_coupling_included": true, "bare_ionisation_energy_eV": 7.47, "bare_electron_affinity_eV": 3.46}, "film": {"formula": "SiC", "space_group": "F-43m", "lattice_lengths_A": [4.35, 4.35, 4.35], "face": "(110)", "cells_in_the_ending": 1, "outer_planes_before_relaxing": "SiC, SiC at 1.5 Å", "on_the_relaxed_bare_face": "each element's outermost atom lies at a depth of 0.0 Å for C and 0.2 Å for Si", "note": "The lattice lengths are the unstrained crystal's, and the bare levels the strained film's.", "hse06_gap_eV": 2.22, "r2scan_rvv10_gap_without_spin_orbit_coupling_eV": 1.68, "spin_orbit_coupling_included": false, "bare_ionisation_energy_eV": 6.6, "bare_electron_affinity_eV": 4.38}, "fit": "6 cells of SiC(110) on 1 of Ca₂Ga₂O₅(010), with [1-1-2] along [001], in 77.9 Å² and 270 atoms; the film is strained by +0.3% and −3.3% in the plane and +0.5% along its normal", "values": {"valence_offset_eV": 1.79, "conduction_offset_eV": 0.01, "work_of_separation_J_per_m2": 3.36, "shortest_distance_across_A": 1.64, "interface_dipole_eV": 0.92, "alignment": "between types I and II, as the two conduction edges are nearly level"}, "standard_errors": {"work_of_separation_J_per_m2": 0.07, "valence_offset_eV": 0.29, "conduction_offset_eV": 0.29, "interface_dipole_eV": 0.39, "shortest_distance_across_A": 0.01}, "definitions": {"valence_offset_eV": "The film's valence edge less the substrate's.", "conduction_offset_eV": "The film's conduction edge less the substrate's.", "work_of_separation_J_per_m2": "The energy to part the interface into two relaxed slabs, with the film still strained.", "shortest_distance_across_A": "The shortest distance between an atom of the substrate and one of the film.", "interface_dipole_eV": "How far joining raises the film's levels against the substrate's, from where a common vacuum level puts them.", "standard_errors": "Rough allowances for tied endings, a field in a slab, charge in r²SCAN's bands or a semimetal's gap on the k-mesh. They aren't statistical, and leave out the method's own error."}, "search": ["the learned potential PET-MAD, with D3's dispersion, relaxed 64 placings of 3 pairs of endings, and has a work of separation of 3.43 J/m² for this one", "Ca₂Ga₂O₅ ends, before relaxing and in one cell of its face, in O₂, GaO₃ at 0.9 Å, Ca₄Ga₂ at 1.4 Å, GaO₃ at 1.8 Å (the cut goes through a plane of O₄, and leaves it partly filled, with O₂)", "SiC ends, before relaxing and in one cell of its face, in SiC, SiC at 1.5 Å"], "other_endings": ["in the same DFT with Ca₂Ga₂O₅ ending in O₂, GaO₃ at 1.0 Å, Ca₄Ga₂ at 1.4 Å, GaO₃ at 1.9 Å (the cut goes through a plane of O₄, and leaves it partly filled, with O₂), which ranks 0.14 J/m² behind: valence offset +2.37 eV, conduction offset +0.59 eV, dipole +1.70 eV and work of separation 3.23 J/m², with a bare ionisation energy of 7.28 eV for Ca₂Ga₂O₅ and Si–O nearest across (its joined cell's furthest atom, of O, moved 1.39 Å; less sure, for a rearranged joined cell)", "in the same DFT with Ca₂Ga₂O₅ ending in O₂, GaO₃ at 1.0 Å, Ca₄Ga₂ at 1.4 Å, GaO₃ at 1.9 Å (the cut goes through a plane of O₄, and leaves it partly filled, with O₂), which ranks 0.15 J/m² behind: valence offset +2.27 eV, conduction offset +0.49 eV, dipole +1.49 eV and work of separation 3.25 J/m², with a bare ionisation energy of 7.38 eV for Ca₂Ga₂O₅ and Si–O nearest across (its joined cell's furthest atom, of O, moved 1.17 Å)", "another pair of endings ties with the first, in this ranking or in the potential's alone, so its values could have come first"], "bonding": "shortest distance across 1.64 Å (Si–O, the film's atom first); contacts within 1.17 times their covalent radii and 0.7 Å of both atoms' shortest: Si–O 6.4 per nm² at 1.64–1.76 Å, C–Ga 5.1 per nm² at 1.96–2.29 Å, C–Ca 2.6 per nm² at 2.46–2.47 Å", "structure": {"cell_A": [[5.346, 0.0, 0.0], [0.0, 14.574, 0.0], [0.0, 0.0, 50.4]], "symbols": "O O O O O Ga Ca Ca Ga Ga Ca Ca Ga O O O O O O O O O O Ga Ca Ca Ga Ga Ca Ca Ga O O O O O O O O O O Ga Ca Ca Ga Ga Ca Ca Ga O O O O O O O O O O Ga Ca Ca Ga Ga Ca Ca Ga O O O O O O O O O O Ga Ca Ca Ga Ga Ca Ca Ga O O O O O O O O O O Ga Ca Ca Ga Ga Ca Ca Ga O O O O O O O O O O Ga Ca Ca Ga Ga Ca Ca Ga O O O O O Si C Si C Si C Si C Si C Si C Si C Si C Si C Si C Si C Si C Si C Si C Si C Si C Si C Si C Si C Si C Si C Si C Si C Si C Si C Si C Si C Si C Si C Si C Si C Si C Si C Si C Si C Si C Si C Si C Si C Si C Si C Si C Si C Si C Si C Si C Si C Si C Si C Si C Si C Si C Si C Si C Si C Si C Si C Si C Si C Si C Si C Si C Si C Si C Si C Si C Si C Si C Si C Si C Si C Si C", "substrate_atoms": 126, "positions_from_the_learned_potential_A": [[1.13, 7.36, 6.66], [1.13, 14.51, 6.66], [0.63, 10.93, 7.06], [3.07, 2.04, 7.29], [3.06, 5.25, 7.29], [2.34, 10.93, 7.48], [5.34, 1.58, 7.59], [5.33, 5.7, 7.58], [2.55, 0.2, 7.77], [2.55, 7.09, 7.77], [5.32, 12.91, 7.78], [5.32, 8.95, 7.78], [2.59, 3.65, 8.02], [3.02, 12.51, 7.98], [3.02, 9.34, 7.98], [0.71, 3.65, 8.37], [1.47, 6.97, 9.29], [1.47, 0.32, 9.29], [4.1, 0.16, 8.98], [4.1, 7.12, 8.98], [3.33, 3.64, 9.76], [0.27, 9.34, 10.09], [0.26, 12.52, 10.09], [5.2, 3.64, 10.08], [2.7, 8.83, 10.29], [2.71, 13.03, 10.29], [0.07, 7.3, 10.5], [0.07, 14.56, 10.5], [2.73, 5.68, 10.69], [2.73, 1.61, 10.69], [5.19, 10.93, 10.88], [0.16, 5.22, 10.91], [0.16, 2.06, 10.9], [3.31, 10.93, 11.17], [4.08, 14.36, 11.86], [4.08, 7.5, 11.86], [1.4, 7.5, 11.92], [1.4, 14.36, 11.92], [0.63, 10.93, 12.6], [2.92, 2.05, 12.89], [2.92, 5.24, 12.89], [2.5, 10.93, 12.89], [0.02, 1.56, 13.14], [0.02, 5.73, 13.14], [2.75, 0.0, 13.28], [2.75, 7.29, 13.28], [0.02, 13.01, 13.43], [0.02, 8.85, 13.43], [2.5, 3.64, 13.67], [2.92, 12.52, 13.68], [2.92, 9.34, 13.68], [0.63, 3.64, 13.97], [1.4, 7.07, 14.65], [1.4, 0.21, 14.65], [4.08, 0.21, 14.7], [4.08, 7.07, 14.7], [3.3, 3.64, 15.38], [0.25, 9.34, 15.68], [0.25, 12.52, 15.68], [5.18, 3.64, 15.68], [2.69, 8.85, 15.92], [2.69, 13.01, 15.92], [0.08, 7.29, 16.07], [0.08, 0.0, 16.07], [2.69, 5.73, 16.22], [2.69, 1.56, 16.22], [5.18, 10.93, 16.46], [0.25, 5.24, 16.46], [0.25, 2.05, 16.46], [3.3, 10.93, 16.76], [4.08, 14.36, 17.44], [4.08, 7.5, 17.44], [1.4, 7.5, 17.49], [1.4, 14.36, 17.49], [0.63, 10.93, 18.17], [2.92, 2.05, 18.46], [2.92, 5.24, 18.46], [2.5, 10.93, 18.46], [0.02, 1.56, 18.71], [0.02, 5.73, 18.71], [2.75, 0.0, 18.85], [2.75, 7.29, 18.85], [0.02, 13.01, 19.0], [0.02, 8.85, 19.0], [2.5, 3.64, 19.24], [2.92, 12.52, 19.25], [2.92, 9.34, 19.25], [0.63, 3.64, 19.54], [1.4, 7.01, 20.21], [1.39, 0.26, 20.17], [4.05, 0.17, 20.31], [4.08, 7.05, 20.38], [3.28, 3.69, 20.96], [0.24, 9.27, 21.48], [0.34, 12.59, 21.24], [5.15, 3.66, 21.19], [2.68, 9.04, 21.59], [2.67, 12.99, 21.49], [0.14, 7.11, 21.66], [0.1, 14.56, 21.58], [2.73, 5.76, 21.8], [2.67, 1.57, 21.67], [5.19, 11.02, 21.99], [0.32, 5.11, 22.15], [0.13, 2.0, 21.82], [3.4, 11.06, 22.11], [4.04, 14.52, 23.19], [4.11, 7.05, 23.3], [1.52, 7.34, 22.99], [1.43, 14.39, 22.97], [0.66, 11.05, 23.77], [2.4, 2.22, 23.88], [2.6, 5.21, 25.29], [2.1, 10.77, 24.97], [0.03, 1.72, 23.97], [0.23, 5.67, 24.49], [2.63, 0.31, 24.43], [2.74, 7.61, 24.55], [0.0, 13.08, 24.43], [5.26, 8.94, 23.95], [2.61, 3.29, 25.35], [2.71, 12.52, 25.24], [3.05, 9.42, 24.18], [4.46, 3.1, 25.38], [0.9, 7.64, 25.43], [0.9, 0.32, 25.45], [0.76, 13.17, 43.49], [2.34, 12.45, 43.74], [3.24, 13.05, 42.24], [5.01, 12.45, 42.2], [0.57, 13.05, 40.63], [2.36, 12.46, 40.66], [3.24, 13.05, 39.11], [5.03, 12.46, 39.1], [0.57, 13.05, 37.56], [2.35, 12.46, 37.56], [3.25, 13.05, 36.02], [5.03, 12.46, 36.02], [0.57, 13.05, 34.47], [2.35, 12.46, 34.47], [3.25, 13.05, 32.93], [5.03, 12.46, 32.93], [0.57, 13.05, 31.39], [2.36, 12.47, 31.38], [3.24, 13.05, 29.83], [5.02, 12.46, 29.85], [0.56, 13.06, 28.29], [2.34, 12.46, 28.27], [3.28, 13.06, 26.75], [4.99, 12.45, 26.8], [4.32, 1.02, 43.49], [0.56, 0.31, 43.74], [1.46, 0.9, 42.24], [3.23, 0.3, 42.2], [4.14, 0.9, 40.63], [0.58, 0.32, 40.66], [1.46, 0.9, 39.11], [3.24, 0.32, 39.1], [4.14, 0.9, 37.56], [0.57, 0.32, 37.56], [1.46, 0.9, 36.02], [3.25, 0.32, 36.02], [4.14, 0.9, 34.47], [0.57, 0.32, 34.47], [1.46, 0.9, 32.93], [3.25, 0.32, 32.93], [4.13, 0.9, 31.37], [0.57, 0.31, 31.39], [1.46, 0.9, 29.85], [3.25, 0.32, 29.8], [4.14, 0.91, 28.2], [0.56, 0.31, 28.32], [1.51, 0.9, 26.86], [3.23, 0.3, 26.65], [0.76, 5.88, 43.49], [2.34, 5.16, 43.74], [3.24, 5.76, 42.24], [5.01, 5.16, 42.2], [0.57, 5.76, 40.63], [2.36, 5.18, 40.66], [3.24, 5.76, 39.11], [5.03, 5.17, 39.1], [0.57, 5.76, 37.56], [2.35, 5.17, 37.56], [3.25, 5.76, 36.02], [5.03, 5.17, 36.02], [0.57, 5.76, 34.47], [2.35, 5.17, 34.47], [3.25, 5.76, 32.93], [5.03, 5.17, 32.93], [0.57, 5.76, 31.39], [2.36, 5.18, 31.39], [3.25, 5.75, 29.84], [5.03, 5.18, 29.88], [0.56, 5.77, 28.31], [2.34, 5.17, 28.31], [3.3, 5.77, 26.79], [5.01, 5.23, 26.86], [2.54, 3.45, 43.49], [4.12, 2.73, 43.74], [5.03, 3.33, 42.24], [1.45, 2.73, 42.2], [2.36, 3.33, 40.63], [4.14, 2.75, 40.66], [5.03, 3.33, 39.11], [1.46, 2.74, 39.1], [2.35, 3.33, 37.56], [4.14, 2.74, 37.56], [5.03, 3.33, 36.02], [1.46, 2.74, 36.02], [2.35, 3.33, 34.47], [4.14, 2.74, 34.47], [5.03, 3.33, 32.93], [1.46, 2.74, 32.93], [2.36, 3.33, 31.4], [4.14, 2.74, 31.39], [5.04, 3.33, 29.86], [1.47, 2.74, 29.87], [2.38, 3.34, 28.35], [4.16, 2.74, 28.3], [5.13, 3.47, 26.86], [1.49, 2.74, 26.84], [4.32, 8.31, 43.49], [0.56, 7.59, 43.74], [1.46, 8.19, 42.24], [3.23, 7.59, 42.2], [4.14, 8.19, 40.63], [0.58, 7.61, 40.66], [1.46, 8.19, 39.11], [3.24, 7.6, 39.1], [4.14, 8.19, 37.56], [0.57, 7.6, 37.56], [1.46, 8.19, 36.02], [3.25, 7.6, 36.02], [4.14, 8.19, 34.47], [0.57, 7.6, 34.47], [1.46, 8.19, 32.93], [3.25, 7.6, 32.93], [4.13, 8.18, 31.37], [0.57, 7.61, 31.39], [1.46, 8.19, 29.86], [3.24, 7.6, 29.82], [4.13, 8.15, 28.23], [0.56, 7.62, 28.34], [1.49, 8.18, 26.86], [3.21, 7.58, 26.7], [2.54, 10.74, 43.49], [4.12, 10.02, 43.74], [5.03, 10.62, 42.24], [1.45, 10.02, 42.2], [2.36, 10.62, 40.63], [4.14, 10.04, 40.66], [5.03, 10.62, 39.11], [1.46, 10.03, 39.1], [2.35, 10.62, 37.56], [4.14, 10.03, 37.56], [5.03, 10.62, 36.02], [1.46, 10.03, 36.02], [2.35, 10.62, 34.47], [4.14, 10.03, 34.47], [5.03, 10.62, 32.93], [1.46, 10.03, 32.93], [2.35, 10.63, 31.39], [4.13, 10.02, 31.4], [5.02, 10.62, 29.89], [1.46, 10.04, 29.84], [2.35, 10.63, 28.3], [4.1, 9.99, 28.32], [5.18, 10.76, 27.1], [1.44, 10.03, 26.74]], "relaxed_positions_A": [[1.13, 7.36, 6.66], [1.13, 14.51, 6.66], [0.63, 10.93, 7.06], [3.07, 2.04, 7.29], [3.06, 5.25, 7.29], [2.34, 10.93, 7.48], [5.34, 1.58, 7.59], [5.33, 5.7, 7.58], [2.55, 0.2, 7.77], [2.55, 7.09, 7.77], [5.32, 12.91, 7.78], [5.32, 8.95, 7.78], [2.59, 3.65, 8.02], [3.02, 12.51, 7.98], [3.02, 9.34, 7.98], [0.71, 3.65, 8.37], [1.47, 6.97, 9.29], [1.47, 0.32, 9.29], [4.1, 0.16, 8.98], [4.1, 7.12, 8.98], [3.33, 3.64, 9.76], [0.27, 9.34, 10.09], [0.26, 12.52, 10.09], [5.2, 3.64, 10.08], [2.7, 8.83, 10.29], [2.71, 13.03, 10.29], [0.07, 7.3, 10.5], [0.07, 14.56, 10.5], [2.73, 5.68, 10.69], [2.73, 1.61, 10.69], [5.19, 10.93, 10.88], [0.16, 5.22, 10.91], [0.16, 2.06, 10.9], [3.31, 10.93, 11.17], [4.08, 14.36, 11.86], [4.08, 7.5, 11.86], [1.4, 7.5, 11.92], [1.4, 14.36, 11.92], [0.63, 10.93, 12.6], [2.92, 2.05, 12.89], [2.92, 5.24, 12.89], [2.5, 10.93, 12.89], [0.02, 1.56, 13.14], [0.02, 5.73, 13.14], [2.75, 0.0, 13.28], [2.75, 7.29, 13.28], [0.02, 13.01, 13.43], [0.02, 8.85, 13.43], [2.5, 3.64, 13.67], [2.92, 12.52, 13.68], [2.92, 9.34, 13.68], [0.63, 3.64, 13.97], [1.4, 7.07, 14.65], [1.4, 0.21, 14.65], [4.08, 0.21, 14.7], [4.08, 7.07, 14.7], [3.3, 3.64, 15.38], [0.25, 9.34, 15.68], [0.25, 12.52, 15.68], [5.18, 3.64, 15.68], [2.69, 8.85, 15.92], [2.69, 13.01, 15.92], [0.08, 7.29, 16.07], [0.08, 0.0, 16.07], [2.69, 5.73, 16.22], [2.69, 1.56, 16.22], [5.18, 10.93, 16.46], [0.25, 5.24, 16.46], [0.25, 2.05, 16.46], [3.3, 10.93, 16.76], [4.08, 14.36, 17.44], [4.08, 7.5, 17.44], [1.4, 7.5, 17.49], [1.4, 14.36, 17.49], [0.63, 10.93, 18.17], [2.92, 2.05, 18.46], [2.92, 5.24, 18.46], [2.5, 10.93, 18.46], [0.02, 1.56, 18.71], [0.02, 5.73, 18.71], [2.75, 0.0, 18.85], [2.75, 7.29, 18.85], [0.02, 13.01, 19.0], [0.02, 8.85, 19.0], [2.5, 3.64, 19.24], [2.92, 12.52, 19.25], [2.92, 9.34, 19.25], [0.63, 3.64, 19.54], [1.39, 7.01, 20.18], [1.38, 0.26, 20.15], [4.05, 0.17, 20.29], [4.08, 7.05, 20.35], [3.29, 3.7, 20.95], [0.24, 9.28, 21.45], [0.34, 12.59, 21.22], [5.15, 3.66, 21.19], [2.69, 9.04, 21.61], [2.67, 13.0, 21.5], [0.13, 7.12, 21.66], [0.09, 14.56, 21.58], [2.72, 5.77, 21.8], [2.66, 1.56, 21.67], [5.19, 11.02, 22.0], [0.33, 5.11, 22.13], [0.13, 2.0, 21.81], [3.39, 11.07, 22.09], [4.05, 14.52, 23.15], [4.13, 7.07, 23.25], [1.53, 7.35, 22.96], [1.43, 14.39, 22.95], [0.66, 11.05, 23.75], [2.4, 2.22, 23.85], [2.6, 5.23, 25.25], [2.11, 10.78, 24.96], [0.04, 1.73, 23.97], [0.23, 5.66, 24.49], [2.64, 0.3, 24.43], [2.75, 7.6, 24.54], [0.02, 13.09, 24.42], [5.27, 8.94, 23.95], [2.61, 3.31, 25.32], [2.7, 12.54, 25.22], [3.05, 9.42, 24.16], [4.46, 3.12, 25.35], [0.92, 7.62, 25.41], [0.89, 0.32, 25.43], [0.75, 13.17, 43.48], [2.33, 12.46, 43.74], [3.24, 13.05, 42.24], [5.0, 12.45, 42.19], [0.57, 13.05, 40.62], [2.35, 12.47, 40.65], [3.24, 13.05, 39.1], [5.02, 12.47, 39.1], [0.57, 13.05, 37.56], [2.35, 12.47, 37.56], [3.24, 13.05, 36.01], [5.02, 12.47, 36.01], [0.57, 13.05, 34.47], [2.35, 12.47, 34.47], [3.24, 13.05, 32.92], [5.02, 12.47, 32.92], [0.56, 13.06, 31.38], [2.35, 12.47, 31.37], [3.24, 13.06, 29.82], [5.02, 12.46, 29.84], [0.56, 13.06, 28.27], [2.33, 12.46, 28.26], [3.26, 13.06, 26.74], [4.98, 12.46, 26.78], [4.32, 1.03, 43.48], [0.55, 0.31, 43.74], [1.46, 0.91, 42.24], [3.22, 0.31, 42.19], [4.13, 0.91, 40.62], [0.57, 0.32, 40.65], [1.46, 0.91, 39.1], [3.24, 0.32, 39.1], [4.13, 0.91, 37.56], [0.57, 0.32, 37.56], [1.46, 0.91, 36.01], [3.24, 0.32, 36.01], [4.13, 0.91, 34.47], [0.57, 0.32, 34.47], [1.46, 0.91, 32.92], [3.24, 0.32, 32.92], [4.13, 0.91, 31.36], [0.57, 0.32, 31.38], [1.46, 0.91, 29.84], [3.24, 0.32, 29.79], [4.14, 0.91, 28.19], [0.56, 0.32, 28.3], [1.5, 0.9, 26.84], [3.23, 0.31, 26.64], [0.75, 5.88, 43.48], [2.33, 5.17, 43.74], [3.24, 5.76, 42.24], [5.0, 5.17, 42.19], [0.57, 5.77, 40.62], [2.35, 5.18, 40.65], [3.24, 5.76, 39.1], [5.02, 5.18, 39.1], [0.57, 5.76, 37.56], [2.35, 5.18, 37.56], [3.24, 5.76, 36.01], [5.02, 5.18, 36.01], [0.57, 5.76, 34.47], [2.35, 5.18, 34.47], [3.24, 5.76, 32.92], [5.02, 5.18, 32.92], [0.57, 5.76, 31.39], [2.35, 5.18, 31.38], [3.24, 5.76, 29.83], [5.03, 5.18, 29.86], [0.56, 5.78, 28.3], [2.34, 5.18, 28.29], [3.29, 5.77, 26.78], [5.01, 5.24, 26.84], [2.54, 3.46, 43.48], [4.11, 2.74, 43.74], [5.02, 3.34, 42.24], [1.44, 2.74, 42.19], [2.35, 3.34, 40.62], [4.13, 2.75, 40.65], [5.02, 3.33, 39.1], [1.46, 2.75, 39.1], [2.35, 3.33, 37.56], [4.13, 2.75, 37.56], [5.02, 3.33, 36.01], [1.46, 2.75, 36.01], [2.35, 3.33, 34.47], [4.13, 2.75, 34.47], [5.02, 3.33, 32.92], [1.46, 2.75, 32.92], [2.35, 3.34, 31.39], [4.13, 2.75, 31.38], [5.03, 3.34, 29.84], [1.47, 2.75, 29.85], [2.38, 3.35, 28.33], [4.15, 2.75, 28.28], [5.12, 3.47, 26.84], [1.48, 2.74, 26.81], [4.32, 8.31, 43.48], [0.55, 7.6, 43.74], [1.46, 8.19, 42.24], [3.22, 7.6, 42.19], [4.13, 8.2, 40.62], [0.57, 7.61, 40.65], [1.46, 8.19, 39.1], [3.24, 7.61, 39.1], [4.13, 8.19, 37.56], [0.57, 7.61, 37.56], [1.46, 8.19, 36.01], [3.24, 7.61, 36.01], [4.13, 8.19, 34.47], [0.57, 7.61, 34.47], [1.46, 8.19, 32.92], [3.24, 7.61, 32.92], [4.13, 8.18, 31.37], [0.57, 7.61, 31.39], [1.46, 8.19, 29.85], [3.24, 7.61, 29.81], [4.13, 8.15, 28.22], [0.56, 7.63, 28.33], [1.49, 8.18, 26.84], [3.22, 7.59, 26.68], [2.54, 10.74, 43.48], [4.11, 10.03, 43.74], [5.02, 10.62, 42.24], [1.44, 10.02, 42.19], [2.35, 10.62, 40.62], [4.13, 10.04, 40.65], [5.02, 10.62, 39.1], [1.46, 10.04, 39.1], [2.35, 10.62, 37.56], [4.13, 10.04, 37.56], [5.02, 10.62, 36.01], [1.46, 10.04, 36.01], [2.35, 10.62, 34.47], [4.13, 10.04, 34.47], [5.02, 10.62, 32.92], [1.46, 10.04, 32.92], [2.34, 10.63, 31.38], [4.12, 10.03, 31.39], [5.02, 10.63, 29.87], [1.45, 10.04, 29.83], [2.34, 10.64, 28.29], [4.09, 10.0, 28.3], [5.16, 10.76, 27.06], [1.42, 10.03, 26.72]], "largest_force_eV_per_A": 0.039}, "notes_on_the_results": {"warnings": ["Ca₂Ga₂O₅'s bare levels, and so the dipole, are those of its partly filled plane, and may be far from a real surface's. So may the line-up, where the crystals hardly bond.", "The joined cell has rearranged, moving an atom of O in Ca₂Ga₂O₅ by 1.6 Å, and another search could end elsewhere.", "The crystals have begun to react or mix, and the values include that. These atoms have lost at least half of their shortest bonds to their own crystal, and are bonded to the other: 1 O of Ca₂Ga₂O₅ (from Ga to Si)."]}, "run_times": ["structure search with the learned potential PET-MAD and D3 (270 atoms): 1,244 s on 16 vCPUs (AMD EPYC).", "r²SCAN+rVV10 potentials and edges of a bulk crystal in our DFT code, 2 runs (2 to 18 atoms): 6 to 12 s each on 16 vCPUs (AMD EPYC, Intel Xeon).", "HSE06 band edges of a bulk crystal in our DFT code (18 atoms): 12 s on 60 vCPUs (AMD EPYC).", "HSE06 band edges of a bulk crystal in our DFT code (2 atoms): 8 s on 16 vCPUs (Intel Xeon).", "r²SCAN+rVV10 relaxation of a slab in our DFT code, 7 runs (126 to 270 atoms): 126 to 1,499 s each on 16 vCPUs (AMD EPYC, Intel Xeon).", "r²SCAN+rVV10 single point of a slab in our DFT code, 7 runs (126 to 270 atoms): 58 to 252 s each on 16 vCPUs (AMD EPYC)."]}